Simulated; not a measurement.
{"material": "Fd-3m YIr₂(100) on I-4 ZnAl₂Se₄(100)", "family": "metals on semiconductors and insulators", "design": {"substrate": "ZnAl2Se4", "film": "YIr2", "fit": 1}, "method": "One abrupt interface between two stoichiometric slabs in vacuum, at 0 K, with the film strained to the substrate. Indices are on the axes of each space group's standard setting. Each crystal was relaxed beforehand in r²SCAN+rVV10 in VASP. The learned potential PET-MAD ranked its faces and endings, and with D3 chose the arrangement, and but for magnetic metals and some other magnets set the film's thinning and inner displacements and each slab's far face, which DFT holds as they are. r²SCAN+rVV10 in our DFT code (PAW, 480 eV, dipole correction) relaxed up to 6 Å on each side of the interface, and the same atoms of each slab alone, for up to three pairs of endings. The values are those of the pair with the highest work of separation less the cost of its two cuts, which is the potential's less what the bare slabs gain in DFT. Band edges are those of the unstrained bulk crystals in HSE06, plus any spin–orbit shift from r²SCAN in VASP, lined up by the atoms' potentials in each slab's middle, and followed to the interface along any field there.", "check_against_measurements": {"summary": "The barriers were compared with published measurements on 249 pairs, whatever face was measured and with a pair's two barriers related by its measured gap, and were 0.45 eV off for electrons and 0.53 for holes (root mean square), with the largest misses on wide gaps. Their differences between two substrates under one metal beat predicting none, though for electrons only narrowly without the gaps of over 5 eV, but those between two metals on one substrate didn't: they were 0.44 eV off against 0.38, though 70% of those measured at 0.2 eV or more had the right sign. The works were compared with those of 62 pairs, mostly from liquid drops on ceramics or glass and then raised by 28% (the median by which the solid metals' calculated surface energies exceed their liquids' measured surface tensions), and were 0.76 J/m² too high on average, most of all on nitrides, SiC and diamond, and their differences were worse than predicting none (1.04 against 0.54 J/m²). The dipole is unchecked. Where two metals' barriers were calculated to differ by 0.65 eV or more, the measured difference was typically a third of that, so a ranking of metals is the calculation's, and may not hold in real contacts. The 25 electron barriers that were calculated at 0.6 eV or less, with 1.5 eV or more for holes, were 0.5 eV too low on average. About a fifth of the library was added after this comparison: most of its magnets, ordered alloys and semimetals, every crystal of over 24 atoms, and those with Pr, Nd or a noble gas. Eleven electron barriers with those metals, seven of them Cr's, were then 0.77 eV off, or 0.43 without Cr on BN, which was 2.2 eV too low. Three more were stopped unfinished.", "properties": {"electron barrier": {"bar": "missed, with an error in a change of substrate of 0.63 eV, against a bar of 0.40 and 1.31 for predicting no change", "least_change_taken_as_resolved": "0.65 eV"}, "hole barrier": {"bar": "missed, with an error in a change of substrate of 0.80 eV, against a bar of 0.40 and 1.71 for predicting no change", "least_change_taken_as_resolved": "0.8 eV"}}, "failed": {"a barrier's change between two metals on one substrate": "an error of 0.44 eV, against a bar of 0.40 and 0.38 for predicting no change", "work of separation": "an error in a change of 1.04 J/m², against a bar of 0.45 and 0.54 for predicting no change"}}, "known_limit": "Against measurements of liquid metals on crystals with a gap, this method's works of separation did worse than predicting no change. They are those of ideal, clean faces, and can be many times the measured ones, above all on diamond, SiC and nitrides. Our DFT code often warns that a k-mesh, which is shifted off Γ, lacks the crystal's symmetry. For 107 bulk crystals with that warning, the HSE06 gaps were within 0.1 eV of VASP's. Its effect on the slabs is untested.", "warnings": ["Nothing tests how far the two crystals would react in time, or whether this interface could be grown. Other faces, endings or oxygen contents can give very different values."], "caution": "Some of these results are doubtful; see the notes after them.", "substrate": {"formula": "ZnAl2Se4", "space_group": "I-4", "lattice_lengths_A": [5.543, 5.543, 10.852], "face": "(100)", "cells_in_the_ending": 1, "outer_planes_before_relaxing": "Se₂, ZnAl₂ at 1.5 Å, Se₄ at 2.8 Å (the cut goes through a plane of Se₄, and leaves it partly filled, with Se₂)", "on_the_relaxed_bare_face": "each element's outermost atom lies at a depth of 0.0 Å for Se, 1.3 Å for Al and 1.8 Å for Zn", "hse06_gap_eV": 3.23, "r2scan_rvv10_gap_without_spin_orbit_coupling_eV": 2.89, "spin_orbit_coupling_included": true, "bare_ionisation_energy_eV": 7.28, "bare_electron_affinity_eV": 4.05}, "film": {"formula": "YIr2", "space_group": "Fd-3m", "lattice_lengths_A": [7.514, 7.514, 7.514], "face": "(100)", "cells_in_the_ending": 1, "outer_planes_before_relaxing": "Y, Ir₂ at 0.9 Å, Y at 1.9 Å, Ir₂ at 2.8 Å", "on_the_relaxed_bare_face": "each element's outermost atom lies at a depth of 0.0 Å for Y and 0.9 Å for Ir", "note": "The lattice lengths are the unstrained crystal's, and the bare levels the strained film's.", "bare_work_function_eV": 3.21}, "fit": "2 cells of YIr₂(100) on 1 of ZnAl₂Se₄(100), with [011] along [010], in 60.2 Å² and 91 atoms; the film is strained by +4.3% and +2.1% in the plane and −3.4% along its normal", "values": {"electron_barrier_eV": 1.16, "hole_barrier_eV": 2.07, "work_of_separation_J_per_m2": 2.02, "shortest_distance_across_A": 2.41, "interface_dipole_eV": -2.0}, "standard_errors": {}, "definitions": {"electron_barrier_eV": "The substrate's conduction edge less the Fermi level.", "hole_barrier_eV": "The Fermi level less the substrate's valence edge.", "work_of_separation_J_per_m2": "The energy to part the interface into two relaxed slabs, with the film still strained.", "shortest_distance_across_A": "The shortest distance between an atom of the substrate and one of the film.", "interface_dipole_eV": "How far joining raises the film's levels against the substrate's, from where a common vacuum level puts them."}, "search": ["the learned potential PET-MAD, with D3's dispersion, relaxed 32 placings of 3 pairs of endings, and has a work of separation of 2.13 J/m² for this one", "ZnAl₂Se₄ ends, before relaxing and in one cell of its face, in Se₂, ZnAl₂ at 1.5 Å, Se₄ at 2.8 Å (the cut goes through a plane of Se₄, and leaves it partly filled, with Se₂)", "YIr₂ ends, before relaxing and in one cell of its face, in Y, Ir₂ at 0.9 Å, Y at 1.9 Å, Ir₂ at 2.8 Å"], "other_endings": ["in the same DFT with YIr₂ ending in Ir, Y at 0.9 Å, Ir₂ at 1.9 Å, Y at 2.8 Å (the cut goes through a plane of Ir₂, and leaves it partly filled, with Ir), which ranks 0.43 J/m² behind: electron barrier 1.67 eV, hole barrier 1.55 eV, dipole −1.93 eV and work of separation 1.80 J/m², with a bare work function of 3.80 eV for YIr₂ and Ir–Se nearest across (its joined cell's furthest atom, of Al, moved 1.79 Å; less sure, for a rearranged joined cell)", "in the same DFT with YIr₂ ending in Ir₂, Y at 0.9 Å, Ir₂ at 1.9 Å, Y at 2.8 Å, which ranks 0.63 J/m² behind: electron barrier 1.50 eV, hole barrier 1.73 eV, dipole −0.85 eV and work of separation 1.41 J/m², with a bare work function of 4.70 eV for YIr₂ and Ir–Al nearest across (its joined cell's furthest atom, of Zn, moved 0.88 Å; less sure, for the start of a reaction or of mixing)"], "bonding": "shortest distance across 2.41 Å (Ir–Al, the film's atom first); contacts within 1.17 times their covalent radii and 0.7 Å of both atoms' shortest: Ir–Al 3.3 per nm² at 2.41–2.54 Å, Ir–Zn 3.3 per nm² at 2.49–2.76 Å, Ir–Se 5.0 per nm² at 2.53–2.76 Å, Y–Se 13.3 per nm² at 2.86–3.41 Å, Y–Zn 3.3 per nm² at 3.12–3.16 Å, Y–Al 1.7 per nm² at 3.45 Å", "structure": {"cell_A": [[5.543, 0.0, 0.0], [0.0, 10.852, 0.0], [0.0, 0.0, 44.8]], "symbols": "Se Se Zn Al Al Se Se Se Se Zn Al Al Se Se Se Se Zn Al Al Se Se Se Se Zn Al Al Se Se Se Se Zn Al Al Se Se Se Se Zn Al Al Se Se Se Se Zn Al Al Se Se Ir Ir Y Ir Ir Y Ir Ir Y Ir Ir Y Ir Ir Y Ir Ir Y Ir Ir Y Ir Ir Y Ir Ir Y Ir Ir Y Ir Ir Y Ir Ir Y Ir Ir Y Ir Ir Y", "substrate_atoms": 49, "positions_from_the_learned_potential_A": [[1.46, 1.28, 6.57], [4.11, 4.14, 6.68], [0.35, 0.46, 8.4], [5.17, 4.98, 8.5], [2.74, 2.65, 7.91], [4.13, 6.88, 9.45], [1.45, 9.42, 9.51], [1.42, 3.95, 9.57], [4.1, 1.47, 9.6], [2.76, 5.45, 10.96], [2.79, 10.84, 10.92], [0.01, 8.15, 10.94], [1.37, 1.41, 12.25], [4.23, 3.99, 12.3], [4.08, 9.42, 12.34], [1.4, 6.86, 12.4], [0.0, 0.0, 13.71], [5.54, 5.43, 13.71], [2.77, 2.71, 13.71], [4.14, 6.86, 15.02], [1.46, 9.42, 15.08], [1.31, 3.99, 15.11], [4.17, 1.43, 15.17], [2.77, 5.43, 16.48], [2.77, 0.0, 16.48], [0.0, 8.14, 16.48], [1.37, 1.43, 17.79], [4.23, 3.99, 17.85], [4.08, 9.42, 17.88], [1.4, 6.86, 17.94], [0.0, 0.0, 19.25], [0.0, 5.43, 19.25], [2.77, 2.71, 19.25], [4.15, 6.94, 20.56], [1.43, 9.38, 20.64], [1.31, 4.0, 20.66], [4.17, 1.39, 20.71], [2.78, 5.46, 21.95], [2.82, 10.76, 21.99], [5.51, 8.18, 22.09], [1.4, 1.14, 23.45], [4.33, 4.01, 23.03], [4.13, 9.48, 23.58], [1.21, 6.72, 23.52], [0.56, 10.46, 25.23], [1.66, 7.65, 25.78], [2.91, 2.71, 24.34], [2.12, 4.33, 25.87], [4.65, 2.0, 25.94], [3.28, 1.02, 38.23], [3.28, 8.98, 38.23], [0.51, 2.3, 37.69], [1.8, 10.43, 36.69], [4.75, 10.44, 36.69], [3.28, 2.29, 35.75], [0.51, 9.04, 34.85], [0.51, 0.97, 34.84], [3.28, 10.43, 33.95], [4.66, 2.29, 33.01], [1.89, 2.3, 33.01], [0.51, 10.43, 32.11], [3.28, 0.94, 31.13], [3.34, 9.06, 31.17], [0.45, 2.26, 30.27], [1.94, 10.42, 29.33], [4.67, 10.37, 29.29], [3.16, 2.63, 28.34], [0.53, 9.12, 27.34], [0.66, 1.0, 27.64], [3.28, 10.4, 26.71], [3.28, 6.45, 38.23], [3.28, 3.55, 38.23], [0.51, 7.72, 37.69], [1.8, 5.01, 36.69], [4.75, 5.01, 36.69], [3.28, 7.72, 35.75], [0.51, 3.61, 34.85], [0.51, 6.39, 34.84], [3.28, 5.0, 33.95], [4.66, 7.72, 33.01], [1.89, 7.72, 33.01], [0.51, 5.01, 32.11], [3.27, 6.36, 31.22], [3.26, 3.63, 31.2], [0.54, 7.79, 30.33], [1.78, 5.03, 29.47], [4.63, 4.98, 29.43], [3.33, 7.51, 28.48], [0.43, 3.7, 27.66], [0.49, 6.53, 27.73], [4.9, 5.31, 25.51]], "relaxed_positions_A": [[1.46, 1.28, 6.57], [4.11, 4.14, 6.68], [0.35, 0.46, 8.4], [5.17, 4.98, 8.5], [2.74, 2.65, 7.91], [4.13, 6.88, 9.45], [1.45, 9.42, 9.51], [1.42, 3.95, 9.57], [4.1, 1.47, 9.6], [2.76, 5.45, 10.96], [2.79, 10.84, 10.92], [0.01, 8.15, 10.94], [1.37, 1.41, 12.25], [4.23, 3.99, 12.3], [4.08, 9.42, 12.34], [1.4, 6.86, 12.4], [0.0, 0.0, 13.71], [5.54, 5.43, 13.71], [2.77, 2.71, 13.71], [4.14, 6.86, 15.02], [1.46, 9.42, 15.08], [1.31, 3.99, 15.11], [4.17, 1.43, 15.17], [2.77, 5.43, 16.48], [2.77, 0.0, 16.48], [0.0, 8.14, 16.48], [1.37, 1.43, 17.79], [4.23, 3.99, 17.85], [4.08, 9.42, 17.88], [1.4, 6.86, 17.94], [0.0, 0.0, 19.25], [0.0, 5.43, 19.25], [2.77, 2.71, 19.25], [4.15, 6.94, 20.54], [1.44, 9.39, 20.62], [1.32, 4.01, 20.65], [4.18, 1.4, 20.7], [2.78, 5.5, 21.97], [2.82, 10.77, 22.0], [5.51, 8.2, 22.08], [1.4, 1.15, 23.47], [4.33, 4.02, 23.01], [4.13, 9.48, 23.55], [1.21, 6.76, 23.52], [0.61, 10.44, 25.28], [1.67, 7.66, 25.82], [2.92, 2.74, 24.34], [2.09, 4.34, 25.87], [4.63, 1.98, 25.92], [3.28, 1.0, 38.26], [3.28, 8.95, 38.25], [0.51, 2.27, 37.72], [1.8, 10.41, 36.72], [4.75, 10.41, 36.71], [3.28, 2.26, 35.77], [0.51, 9.01, 34.88], [0.51, 0.94, 34.87], [3.28, 10.4, 33.97], [4.66, 2.27, 33.03], [1.89, 2.27, 33.03], [0.51, 10.4, 32.13], [3.29, 0.92, 31.12], [3.32, 9.01, 31.16], [0.45, 2.22, 30.27], [1.99, 10.41, 29.32], [4.71, 10.35, 29.34], [3.14, 2.65, 28.31], [0.57, 9.12, 27.4], [0.65, 1.0, 27.65], [3.36, 10.34, 26.76], [3.28, 6.42, 38.26], [3.28, 3.52, 38.25], [0.51, 7.69, 37.72], [1.8, 4.98, 36.72], [4.75, 4.98, 36.71], [3.28, 7.69, 35.77], [0.51, 3.58, 34.88], [0.51, 6.36, 34.87], [3.28, 4.98, 33.97], [4.66, 7.69, 33.03], [1.89, 7.69, 33.03], [0.51, 4.98, 32.13], [3.25, 6.36, 31.21], [3.26, 3.58, 31.19], [0.54, 7.76, 30.32], [1.75, 5.0, 29.5], [4.66, 4.95, 29.51], [3.36, 7.44, 28.47], [0.39, 3.68, 27.66], [0.48, 6.49, 27.74], [4.91, 5.32, 25.49]], "largest_force_eV_per_A": 0.054}, "notes_on_the_results": {"warnings": ["ZnAl₂Se₄'s bare levels, and so the dipole, are those of its partly filled plane, and may be far from a real surface's. So may the line-up, where the crystals hardly bond.", "The joined cell has rearranged, moving an atom of Al in ZnAl₂Se₄ by 3.0 Å and an atom of Y in YIr₂ by 2.0 Å, and another search could end elsewhere.", "The crystals have begun to react or mix, and the values include that. These atoms have lost at least half of their shortest bonds to their own crystal, and are bonded to the other: 1 Al of ZnAl₂Se₄ (from Se to Ir), 1 Se of ZnAl₂Se₄ (from Al to Ir) and 1 Y of YIr₂ (from Ir to Se)."]}, "run_times": ["structure search with the learned potential PET-MAD and D3 (91 atoms): 308 s on 16 vCPUs (AMD EPYC).", "r²SCAN+rVV10 potentials and edges of a bulk crystal in our DFT code (7 atoms): 7 s on 16 vCPUs (AMD EPYC).", "HSE06 band edges of a bulk crystal in our DFT code (7 atoms): 12 s on 16 vCPUs (AMD EPYC).", "r²SCAN+rVV10 relaxation of a slab in our DFT code, 7 runs (42 to 91 atoms): 58 to 2,266 s each on 16 vCPUs (Intel Xeon).", "r²SCAN+rVV10 single point of a slab in our DFT code, 7 runs (42 to 91 atoms): 52 to 523 s each on 16 vCPUs (AMD EPYC, Intel Xeon)."]}